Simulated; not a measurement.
{"material": "a (111) superlattice of perovskite SrTiO₃ and CaTiO₃, with 1 and 3 planes of cations in turn, stress-free", "wanted": "its energy against competing phases", "series": ["a (111) superlattice of perovskite SrTiO₃ and another oxide, with 1 and 3 planes of cations in turn, stress-free: that oxide changes", "a (111) superlattice of perovskite SrTiO₃ and CaTiO₃, stress-free: the number of planes of each changes", "a (hkl) superlattice of perovskite SrTiO₃ and CaTiO₃, with 1 and 3 planes of cations in turn, stress-free: the layers' plane changes"], "method": "Plane-wave PAW DFT in VASP 6.6.1 (a patched build, r10), at 0 K and without spin, in a neutral periodic cell, Sr₂Ca₆Ti₈O₂₄. It has a cutoff of 600 eV, mostly the GW potentials, a correction for Pulay stress, and 8 k-points, moved a quarter of a step off Γ. The learned potential PET-MAD searched for distortions from 34 shaken starts, and PBEsol relaxed its lowest 2 minima and went on from the lowest. Each functional relaxed the atoms and the lattice itself, and went on downhill wherever a vibration at Γ was unstable, alone or with a strain, whose stiffness was taken from the learned potential. So only distortions with this cell's period were tried. Each other phase has its own search and relaxations, in a cell and on a k-mesh of its own. HSE06's energies are for the r²SCAN+rVV10 structures, as PBEsol's on a fine k-mesh plus the hybrid's change from it on a coarse one.", "definitions": "A formula unit is that of the undoped host, SrTiO₃, with its share of any added or missing atoms. Energies have no zero-point or thermal part, and no surfaces. A cell's framework is the bonds of the cations on Ti's sites, up to 1.3 times each one's mean length. The cell counts as its phase while it keeps most of the ideal framework's bonds, gains few others, and keeps roughly its shape, so it may be tilted, distorted, or rebuilt around a dopant. Coordinations are Hoppe's effective ones. Other compounds of these elements, which weren't tried, may lie lower.", "known_errors": ["These energies have no check against measurements for such oxides.", "No superlattice has a check against measurements.", "In four cases, finer k-meshes moved these energies by up to 1.5 meV per formula unit (6% of that difference), and HSE06's by up to 4 meV (1% of that one).", "The learned potential slightly favours polar forms. Of the first 135 cells that were searched again from another seed, two ended lower, by 1 and 4 meV per formula unit. "], "a_formula_unit_could_split_into": {"perovskite SrTiO₃": 0.25, "perovskite CaTiO₃": 0.75}, "its energy over the compounds into which it could split, in meV per formula unit": {"r²SCAN+rVV10": 51.7, "PBEsol": 45.0, "LDA": 48.9, "HSE06": 51.9, "methods_agree_on_the_sign": "yes"}, "each_phase_in_r²SCAN+rVV10": {"perovskite": {"space_group": "P2_1", "a_b_c_A": [3.836, 3.836, 3.827], "volume_per_formula_unit_A3": 56.32, "mean_bond_A_and_coordination": {"Sr": [2.631, 9.7], "Ca": [2.498, 8.0], "Ti": [1.952, 6.0]}, "framework's_bonds": {"ideal": 48, "lost": 0, "new": 0}, "largest_shift_from_an_ideal_site_A": 0.44, "HSE06_gap_eV": 3.91}, "perovskite SrTiO₃": {"space_group": "Cc", "a_b_c_A": [3.899, 3.899, 3.894], "volume_per_formula_unit_A3": 59.2, "mean_bond_A_and_coordination": {"Sr": [2.743, 11.7], "Ti": [1.949, 5.9]}, "framework's_bonds": {"ideal": 24, "lost": 0, "new": 0}, "largest_shift_from_an_ideal_site_A": 0.13, "HSE06_gap_eV": 3.49}, "perovskite CaTiO₃": {"space_group": "Pnma", "a_b_c_A": [3.813, 3.813, 3.802], "volume_per_formula_unit_A3": 55.25, "mean_bond_A_and_coordination": {"Ca": [2.462, 7.7], "Ti": [1.953, 6.0]}, "framework's_bonds": {"ideal": 24, "lost": 0, "new": 0}, "largest_shift_from_an_ideal_site_A": 0.44, "HSE06_gap_eV": 3.97}}, "run_times": ["a search with the learned potential PET-MAD, 3 runs (20 to 40 atoms): 93 to 245 s each on 16 vCPUs (AMD EPYC).", "PBEsol relaxation in VASP, 3 runs (40 atoms): 367 to 430 s each on 32 vCPUs (AMD EPYC).", "PBEsol forces on displaced atoms in VASP, 7 runs (40 atoms): 1,129 to 1,925 s each on 32 vCPUs (AMD EPYC, Intel Xeon).", "r²SCAN+rVV10 relaxation in VASP (40 atoms): 932 s on 32 vCPUs (AMD EPYC).", "PBEsol permittivity and Born charges by perturbation theory in VASP, 2 runs (40 atoms): 1,166 to 1,323 s each on 32 vCPUs (AMD EPYC).", "r²SCAN+rVV10 forces on displaced atoms in VASP, 5 runs (40 atoms): 675 to 1,170 s each on 32 vCPUs (AMD EPYC, Intel Xeon).", "r²SCAN+rVV10 relaxation under constant forces in VASP, 3 runs (40 atoms): 918 to 1,789 s each on 32 vCPUs (AMD EPYC, Intel Xeon).", "r²SCAN+rVV10 levels on a fine mesh in VASP (40 atoms): 803 s on 32 vCPUs (AMD EPYC).", "PBEsol relaxation under constant forces in VASP (40 atoms): 617 s on 32 vCPUs (AMD EPYC).", "PBEsol levels on a fine mesh in VASP, 2 runs (40 atoms): 377 to 637 s each on 32 vCPUs (AMD EPYC, Intel Xeon).", "LDA relaxation in VASP (40 atoms): 462 s on 32 vCPUs (AMD EPYC).", "LDA forces on displaced atoms in VASP, 3 runs (40 atoms): 290 to 812 s each on 32 vCPUs (AMD EPYC, Intel Xeon).", "LDA permittivity and Born charges by perturbation theory in VASP (40 atoms): 986 s on 32 vCPUs (AMD EPYC).", "LDA relaxation under constant forces in VASP (40 atoms): 396 s on 32 vCPUs (AMD EPYC).", "LDA levels on a fine mesh in VASP (40 atoms): 594 s on 32 vCPUs (AMD EPYC).", "HSE06 single point in VASP, 3 runs (20 to 40 atoms): 371 to 1,060 s each on 32 vCPUs (AMD EPYC).", "dielectric-dependent hybrid single point in VASP (40 atoms): 942 s on 32 vCPUs (AMD EPYC).", "PBEsol relaxation in VASP, 4 runs (20 atoms): 103 to 316 s each on 16 vCPUs (AMD EPYC, Intel Xeon).", "PBEsol forces on displaced atoms in VASP, 4 runs (20 atoms): 582 to 1,289 s each on 16 vCPUs (AMD EPYC).", "r²SCAN+rVV10 relaxation in VASP, 3 runs (20 atoms): 293 to 1,237 s each on 16 vCPUs (AMD EPYC).", "PBEsol permittivity and Born charges by perturbation theory in VASP, 2 runs (20 atoms): 872 to 1,308 s each on 16 vCPUs (AMD EPYC).", "r²SCAN+rVV10 forces on displaced atoms in VASP, 6 runs (20 atoms): 498 to 1,066 s each on 16 vCPUs (AMD EPYC, Intel Xeon).", "LDA relaxation in VASP, 2 runs (20 atoms): 141 to 856 s each on 16 vCPUs (AMD EPYC).", "LDA forces on displaced atoms in VASP, 4 runs (20 atoms): 135 to 623 s each on 16 vCPUs (AMD EPYC).", "PBEsol levels on a fine mesh in VASP, 2 runs (20 atoms): 107 to 176 s each on 16 vCPUs (AMD EPYC, Intel Xeon)."]}